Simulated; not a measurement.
{"material": "P-6m2 TaN(10-11) on R-3m KErTe₂(0001)", "family": "metals on semiconductors and insulators", "design": {"substrate": "KErTe2", "film": "TaN P-6m2", "fit": 1}, "method": "One abrupt interface between two stoichiometric slabs in vacuum, at 0 K, with the film strained to the substrate. Indices are on the axes of each space group's standard setting. Each crystal was relaxed beforehand in r²SCAN+rVV10 in VASP. The learned potential PET-MAD ranked its faces and endings, and with D3 chose the arrangement, and but for magnetic metals and some other magnets set the film's thinning and inner displacements and each slab's far face, which DFT holds as they are. r²SCAN+rVV10 in our DFT code (PAW, 480 eV, dipole correction) relaxed up to 6 Å on each side of the interface, and the same atoms of each slab alone, for up to three pairs of endings. The values are those of the pair with the highest work of separation less the cost of its two cuts, which is the potential's less what the bare slabs gain in DFT. Band edges are those of the unstrained bulk crystals in HSE06, plus any spin–orbit shift from r²SCAN in VASP, lined up by the atoms' potentials in each slab's middle, and followed to the interface along any field there.", "check_against_measurements": {"summary": "The barriers were compared with published measurements on 249 pairs, whatever face was measured and with a pair's two barriers related by its measured gap, and were 0.45 eV off for electrons and 0.53 for holes (root mean square), with the largest misses on wide gaps. Their differences between two substrates under one metal beat predicting none, though for electrons only narrowly without the gaps of over 5 eV, but those between two metals on one substrate didn't: they were 0.44 eV off against 0.38, though 70% of those measured at 0.2 eV or more had the right sign. The works were compared with those of 62 pairs, mostly from liquid drops on ceramics or glass and then raised by 28% (the median by which the solid metals' calculated surface energies exceed their liquids' measured surface tensions), and were 0.76 J/m² too high on average, most of all on nitrides, SiC and diamond, and their differences were worse than predicting none (1.04 against 0.54 J/m²). The dipole is unchecked. Where two metals' barriers were calculated to differ by 0.65 eV or more, the measured difference was typically a third of that, so a ranking of metals is the calculation's, and may not hold in real contacts. The 25 electron barriers that were calculated at 0.6 eV or less, with 1.5 eV or more for holes, were 0.5 eV too low on average. About a fifth of the library was added after this comparison: most of its magnets, ordered alloys and semimetals, every crystal of over 24 atoms, and those with Pr, Nd or a noble gas. Eleven electron barriers with those metals, seven of them Cr's, were then 0.77 eV off, or 0.43 without Cr on BN, which was 2.2 eV too low. Three more were stopped unfinished.", "properties": {"electron barrier": {"bar": "missed, with an error in a change of substrate of 0.63 eV, against a bar of 0.40 and 1.31 for predicting no change", "least_change_taken_as_resolved": "0.65 eV"}, "hole barrier": {"bar": "missed, with an error in a change of substrate of 0.80 eV, against a bar of 0.40 and 1.71 for predicting no change", "least_change_taken_as_resolved": "0.8 eV"}}, "failed": {"a barrier's change between two metals on one substrate": "an error of 0.44 eV, against a bar of 0.40 and 0.38 for predicting no change", "work of separation": "an error in a change of 1.04 J/m², against a bar of 0.45 and 0.54 for predicting no change"}}, "known_limit": "Against measurements of liquid metals on crystals with a gap, this method's works of separation did worse than predicting no change. They are those of ideal, clean faces, and can be many times the measured ones, above all on diamond, SiC and nitrides. Where our DFT code holds a lanthanide's 4f shell in the core, it uses pslibrary's PAW files with an added f projector. That projector was set by agreement with VASP, so a repeat in VASP isn't wholly independent.", "warnings": ["The 4f electrons of Er are held in the core, as for a trivalent atom, by pslibrary's PAW files with an added f projector that was set by agreement with VASP.", "Nothing tests how far the two crystals would react in time, or whether this interface could be grown. Other faces, endings or oxygen contents can give very different values."], "caution": "Some of these results are doubtful; see the notes after them.", "substrate": {"formula": "KErTe2", "space_group": "R-3m", "lattice_lengths_A": [4.428, 4.428, 24.321], "face": "(0001)", "cells_in_the_ending": 2, "outer_planes_before_relaxing": "K, Te₂ at 2.4 Å", "on_the_relaxed_bare_face": "each element's outermost atom lies at a depth of 0.0 Å for K, 2.0 Å for Te and 3.7 Å for Er", "hse06_gap_eV": 1.65, "r2scan_rvv10_gap_without_spin_orbit_coupling_eV": 1.6, "spin_orbit_coupling_included": true, "bare_ionisation_energy_eV": 1.74, "bare_electron_affinity_eV": 0.1}, "film": {"formula": "TaN", "space_group": "P-6m2", "lattice_lengths_A": [2.931, 2.931, 2.881], "face": "(10-11)", "cells_in_the_ending": 1, "outer_planes_before_relaxing": "Ta, N at 0.3 Å, Ta at 1.9 Å, N at 2.2 Å", "on_the_relaxed_bare_face": "each element's outermost atom lies at a depth of 0.0 Å for Ta and 0.4 Å for N", "note": "The lattice lengths are the unstrained crystal's, and the bare levels the strained film's.", "bare_work_function_eV": 4.24}, "fit": "6 cells of TaN(10-11) on 4 of KErTe₂(0001), with [10-1-2] along [1-100], in 67.9 Å² and 132 atoms; the film is strained by +0.7% and −0.1% in the plane and +0.1% along its normal", "values": {"electron_barrier_eV": 1.67, "hole_barrier_eV": -0.03, "work_of_separation_J_per_m2": 0.38, "shortest_distance_across_A": 3.17, "interface_dipole_eV": 2.47}, "standard_errors": {}, "definitions": {"electron_barrier_eV": "The substrate's conduction edge less the Fermi level.", "hole_barrier_eV": "The Fermi level less the substrate's valence edge.", "work_of_separation_J_per_m2": "The energy to part the interface into two relaxed slabs, with the film still strained.", "shortest_distance_across_A": "The shortest distance between an atom of the substrate and one of the film.", "interface_dipole_eV": "How far joining raises the film's levels against the substrate's, from where a common vacuum level puts them."}, "search": ["the learned potential PET-MAD, with D3's dispersion, relaxed 32 placings, and has a work of separation of 0.40 J/m² for this one", "KErTe₂(0001) is made neutral by a partly filled outer plane, and ends, before relaxing and in 2 cells of its face, in K, Te₂ at 2.4 Å", "TaN ends, before relaxing and in one cell of its face, in Ta, N at 0.3 Å, Ta at 1.9 Å, N at 2.2 Å", "the potential has no spin, and was given Y in place of Er"], "other_endings": [], "bonding": "shortest distance across 3.17 Å (N–K, the film's atom first); contacts within 1.17 times their covalent radii and 0.7 Å of both atoms' shortest: N–K 1.5 per nm² at 3.17 Å, Ta–K 8.8 per nm² at 3.39–3.82 Å", "structure": {"cell_A": [[-6.643, -3.835, 0.0], [4.428, -7.67, 0.0], [0.0, 0.0, 51.2]], "symbols": "K Te Te Er Er Te Te K K Te Te Er Er Te Te K K Te Te Er Er Te Te K K Te Te Er Er Te Te K K Te Te Er Er Te Te K K Te Te Er Er Te Te K N Ta N Ta N Ta N Ta N Ta N Ta N Ta N Ta N Ta N Ta N Ta N Ta N Ta N Ta N Ta N Ta N Ta N Ta N Ta N Ta N Ta N Ta N Ta N Ta N Ta N Ta N Ta N Ta N Ta N Ta N Ta N Ta N Ta N Ta N Ta N Ta N Ta N Ta N Ta N Ta N Ta N Ta", "substrate_atoms": 48, "positions_from_the_learned_potential_A": [[-2.23, -3.85, 6.55], [-4.46, -5.13, 8.55], [0.04, -5.1, 8.55], [0.01, -2.55, 10.29], [-2.23, -6.4, 10.28], [-2.21, -3.84, 12.01], [-4.43, -7.67, 12.01], [-0.0, -5.11, 14.37], [-4.43, -5.11, 14.37], [-2.21, -6.39, 16.72], [-0.0, -2.56, 16.72], [2.21, -3.84, 18.42], [-2.21, -3.84, 18.42], [0.0, -5.11, 20.12], [-4.43, -5.11, 20.12], [-0.0, -2.56, 22.47], [-2.21, -6.39, 22.47], [-2.21, -3.84, 24.83], [2.21, -3.84, 24.83], [-4.44, -5.12, 26.56], [0.02, -5.11, 26.59], [0.06, -2.53, 28.3], [-2.25, -6.42, 28.27], [-2.18, -3.81, 30.23], [-0.01, -7.68, 6.55], [-2.25, -8.97, 8.55], [-2.18, -1.26, 8.55], [2.23, -6.39, 10.29], [-4.45, -2.57, 10.28], [0.0, -7.67, 12.01], [-2.21, -11.51, 12.01], [2.21, -8.95, 14.37], [-2.21, -8.95, 14.37], [-0.0, -10.23, 16.72], [2.21, -6.39, 16.72], [4.43, -7.67, 18.42], [-0.0, -7.67, 18.42], [2.21, -8.95, 20.12], [-2.21, -8.95, 20.12], [2.21, -6.39, 22.47], [-0.0, -10.23, 22.47], [-0.0, -7.67, 24.83], [4.43, -7.67, 24.83], [-2.23, -8.96, 26.56], [-2.19, -1.27, 26.59], [2.26, -6.37, 28.29], [-0.04, -10.25, 28.27], [0.04, -7.65, 30.27], [-2.96, -7.73, 44.65], [1.66, -3.36, 44.4], [1.89, -4.93, 42.83], [-2.85, -7.67, 42.53], [-4.04, -6.65, 40.91], [1.93, -4.91, 40.62], [0.74, -3.89, 39.04], [-4.0, -6.63, 38.72], [-3.7, -8.16, 37.16], [0.78, -3.87, 36.83], [-2.97, -6.03, 35.24], [-3.67, -8.14, 34.93], [1.84, -3.26, 33.4], [-0.34, -2.81, 33.09], [1.1, -7.09, 44.65], [-0.92, -6.56, 44.4], [-0.69, -8.13, 42.83], [1.21, -7.03, 42.53], [0.02, -6.01, 40.91], [-0.65, -8.11, 40.62], [-1.84, -7.09, 39.04], [0.06, -5.99, 38.72], [0.36, -7.52, 37.15], [-1.79, -7.06, 36.83], [1.09, -5.4, 35.23], [0.4, -7.5, 34.9], [-0.74, -6.46, 33.38], [-2.96, -6.05, 33.09], [-1.48, -10.29, 44.65], [3.14, -5.92, 44.4], [3.37, -7.49, 42.83], [-1.37, -10.23, 42.53], [-2.56, -9.21, 40.91], [3.41, -7.47, 40.62], [2.22, -6.45, 39.04], [-2.52, -9.18, 38.72], [-2.22, -10.72, 37.16], [2.26, -6.42, 36.83], [-1.49, -8.59, 35.24], [-2.19, -10.7, 34.93], [3.31, -5.82, 33.42], [1.13, -5.38, 33.09], [-1.85, -1.98, 44.65], [0.55, -9.12, 44.4], [-3.64, -3.02, 42.83], [-1.74, -1.92, 42.53], [1.5, -8.57, 40.91], [-3.61, -2.99, 40.62], [-0.36, -9.64, 39.04], [1.54, -8.54, 38.72], [-2.59, -2.41, 37.15], [-0.32, -9.62, 36.83], [2.56, -7.96, 35.23], [-2.55, -2.39, 34.89], [0.72, -9.01, 33.38], [-1.51, -8.61, 33.12], [-4.43, -5.18, 44.65], [0.18, -0.81, 44.4], [0.42, -2.38, 42.83], [-4.33, -5.11, 42.53], [-5.52, -4.1, 40.91], [0.45, -2.35, 40.62], [-0.73, -1.33, 39.04], [-5.47, -4.07, 38.72], [-5.17, -5.6, 37.16], [-0.69, -1.31, 36.83], [-4.44, -3.48, 35.24], [-5.13, -5.58, 34.92], [0.36, -0.7, 33.41], [2.6, -7.94, 33.09], [-0.37, -4.54, 44.65], [-2.4, -4.0, 44.4], [-2.17, -5.57, 42.83], [-0.27, -4.48, 42.53], [-1.46, -3.46, 40.91], [-2.13, -5.55, 40.62], [-3.32, -4.53, 39.04], [-1.41, -3.43, 38.72], [-1.11, -4.96, 37.15], [-3.27, -4.5, 36.83], [-0.39, -2.84, 35.23], [-1.08, -4.94, 34.89], [-2.22, -3.9, 33.37], [-4.45, -3.47, 33.09]], "relaxed_positions_A": [[-2.23, -3.85, 6.55], [-4.46, -5.13, 8.55], [0.04, -5.1, 8.55], [0.01, -2.55, 10.29], [-2.23, -6.4, 10.28], [-2.21, -3.84, 12.01], [-4.43, -7.67, 12.01], [0.0, -5.11, 14.37], [-4.43, -5.11, 14.37], [-2.21, -6.39, 16.72], [0.0, -2.56, 16.72], [2.21, -3.84, 18.42], [-2.21, -3.84, 18.42], [0.0, -5.11, 20.12], [-4.43, -5.11, 20.12], [0.0, -2.56, 22.47], [-2.21, -6.39, 22.47], [-2.21, -3.84, 24.83], [2.21, -3.84, 24.83], [-4.44, -5.12, 26.51], [0.02, -5.1, 26.55], [0.06, -2.52, 28.24], [-2.26, -6.42, 28.2], [-2.18, -3.82, 30.18], [-0.01, -7.68, 6.55], [-2.25, -8.97, 8.55], [-2.18, -1.26, 8.55], [2.23, -6.39, 10.29], [-4.45, -2.57, 10.28], [0.0, -7.67, 12.01], [-2.21, -11.51, 12.01], [2.21, -8.95, 14.37], [-2.21, -8.95, 14.37], [0.0, -10.23, 16.72], [2.21, -6.39, 16.72], [4.43, -7.67, 18.42], [0.0, -7.67, 18.42], [2.21, -8.95, 20.12], [-2.21, -8.95, 20.12], [2.21, -6.39, 22.47], [0.0, -10.23, 22.47], [0.0, -7.67, 24.83], [4.43, -7.67, 24.83], [-2.23, -8.96, 26.51], [-2.2, -1.27, 26.55], [2.27, -6.36, 28.24], [-0.05, -10.26, 28.2], [0.02, -7.66, 30.19], [-2.94, -7.73, 44.63], [1.67, -3.36, 44.38], [1.9, -4.93, 42.81], [-2.84, -7.67, 42.5], [-4.03, -6.65, 40.89], [1.94, -4.91, 40.6], [0.75, -3.89, 39.02], [-3.99, -6.62, 38.7], [-3.7, -8.16, 37.12], [0.78, -3.87, 36.8], [-2.97, -6.04, 35.2], [-3.67, -8.14, 34.9], [1.84, -3.26, 33.37], [-0.37, -2.83, 33.03], [1.11, -7.09, 44.63], [-0.91, -6.55, 44.38], [-0.68, -8.12, 42.81], [1.22, -7.03, 42.5], [0.03, -6.01, 40.89], [-0.64, -8.1, 40.6], [-1.83, -7.08, 39.02], [0.07, -5.98, 38.7], [0.36, -7.52, 37.12], [-1.8, -7.06, 36.8], [1.08, -5.4, 35.19], [0.39, -7.5, 34.89], [-0.75, -6.47, 33.36], [-2.98, -6.05, 33.02], [-1.47, -10.29, 44.63], [3.15, -5.92, 44.38], [3.38, -7.49, 42.81], [-1.36, -10.22, 42.5], [-2.55, -9.21, 40.89], [3.42, -7.46, 40.6], [2.23, -6.44, 39.02], [-2.51, -9.18, 38.7], [-2.22, -10.72, 37.12], [2.26, -6.43, 36.8], [-1.5, -8.6, 35.21], [-2.19, -10.7, 34.9], [3.3, -5.82, 33.38], [1.1, -5.39, 33.02], [-1.84, -1.98, 44.63], [0.56, -9.11, 44.38], [-3.63, -3.01, 42.81], [-1.73, -1.91, 42.5], [1.51, -8.57, 40.89], [-3.59, -2.99, 40.6], [-0.35, -9.64, 39.02], [1.55, -8.54, 38.7], [-2.59, -2.41, 37.11], [-0.32, -9.62, 36.8], [2.56, -7.96, 35.19], [-2.56, -2.39, 34.88], [0.72, -9.01, 33.37], [-1.52, -8.61, 33.05], [-4.42, -5.17, 44.63], [0.19, -0.8, 44.38], [0.43, -2.37, 42.81], [-4.32, -5.11, 42.5], [-5.51, -4.09, 40.89], [0.46, -2.35, 40.6], [-0.72, -1.33, 39.02], [-5.46, -4.07, 38.7], [-5.17, -5.6, 37.12], [-0.69, -1.31, 36.8], [-4.45, -3.48, 35.2], [-5.14, -5.58, 34.9], [0.36, -0.7, 33.37], [2.58, -7.95, 33.02], [-0.36, -4.53, 44.63], [-2.39, -4.0, 44.38], [-2.16, -5.57, 42.81], [-0.26, -4.47, 42.5], [-1.45, -3.45, 40.89], [-2.12, -5.54, 40.6], [-3.31, -4.53, 39.02], [-1.4, -3.43, 38.7], [-1.11, -4.96, 37.11], [-3.27, -4.51, 36.8], [-0.39, -2.84, 35.2], [-1.08, -4.95, 34.88], [-2.22, -3.9, 33.35], [-4.47, -3.48, 33.02]], "largest_force_eV_per_A": 0.063}, "notes_on_the_results": {"warnings": ["KErTe₂'s bare levels, and so the dipole, are those of its partly filled plane, and may be far from a real surface's. So may the line-up, where the crystals hardly bond.", "A negative barrier's size isn't reliable, since the edges were corrected after the charge had settled, and the k-mesh misses the band's extremum. It means that there is little or no barrier, and that the other is about the gap."]}, "run_times": ["structure search with the learned potential PET-MAD and D3 (132 atoms): 122 s on 16 vCPUs (Intel Xeon).", "r²SCAN+rVV10 potentials and edges of a bulk crystal in our DFT code (4 atoms): 7 s on 16 vCPUs (AMD EPYC).", "HSE06 band edges of a bulk crystal in our DFT code (4 atoms): 27 s on 16 vCPUs (AMD EPYC).", "r²SCAN+rVV10 relaxation of a slab in our DFT code, 3 runs (48 to 132 atoms): 29 to 344 s each on 16 vCPUs (AMD EPYC, Intel Xeon).", "r²SCAN+rVV10 single point of a slab in our DFT code, 3 runs (48 to 132 atoms): 41 to 632 s each on 16 vCPUs (AMD EPYC, Intel Xeon)."]}